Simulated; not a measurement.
{"series": "Thermal ALD on RuAl(110) with Al(CH3CH(CH2)CH3)3", "what_changes": "the metal's precursor", "about": "These values are gathered from the members' own records, and the series may have further members that aren't given here. A pair of members is compared in the methods that have both. The methods disagree on it if two put it in opposite orders, each by more than any stated margin, and it's otherwise too close to tell if one is within that margin. Signs are counted likewise. A percentage is null where the mean size is within the margin. Agreement between methods doesn't show that they're right.", "quantities": [{"quantity": "the lowest temperature at which the precursor by itself goes on depositing its metal, or a carbide, nitride, oxide or phosphide of it, in K", "methods_and_checks": ["Our own mean-field simulations of thermal ALD on one face of the film, every 25 °C from 50 to 650 °C, with rate constants from plane-wave DFT: rev-vdW-DF2's structures and vibrations, and each functional's single points. Doses are 10 Pa of the precursor for 2 s and 100 Pa of each co-reactant for 10 s. optB88-vdW is close kin to rev-vdW-DF2, and RPBE has no dispersion, which can give a molecule a false barrier to landing. The model has only the film's own surface and buries free carbon only where a quantity says so, so it can miss the decomposition that ends a real window. It assumes that by-products never return, so that an uphill cycle can run, that a dose of Si or B limits itself, and that just one layer of a compound film can react in a cycle, and mixes freely. It also assumes that H and a co-reactant's own species don't crowd the precursor's, though in DFT's layers they do. Many windows rest on that, so a note gives rev-vdW-DF2's value with shared crowding where it differs. Each cycle has its own list of steps, whose choice can change a carbon-bearing precursor's growth hundreds of times, and decide whether there is any. A full layer can jam, since a step's products need their whole size in it, which can give a false lack of growth. Growth can be very sensitive to those sizes: making one residue 7% smaller cut one cycle's a hundredfold, and giving fragments that differ only in H their own sizes, in place of one, moved some onsets by over 200 K, in several functionals alike. Growth counts as the film's where it's near its composition, the precursor doesn't go on depositing with its residues, and no one foreign solid stays favoured, with over one atom a nm² of its foreign elements on the face, through all the doses (in unlimited growth, the precursor's) of the last cycle, or of most of the last ones where they swing. One usually is after some dose, so a real film may be impure. Growth doesn't count as self-limited where a longer dose of the precursor, or of a co-reactant with Al or Zn, was found to raise the deposit steeply, to several layers. All four functionals put every checked deposition from a halide, a carbonyl or RuO4 too far uphill, by about half of its enthalpy's mean size, so a lack of growth, or etching, may be false even where they agree. This model missed our pass mark against published processes (70% of each outcome right, and temperatures within 50 K, better than guessing their median and 75% in order). So did an earlier version, whose cases guided its changes. It ran at its own doses, on flat faces, and is fitted to no case, but wasn't built blind to any. Growth counted, self-limited or not, at any temperature that the paper tried, unless one foreign solid stayed favoured. The figures are rev-vdW-DF2's. Its new cases are too few for a pass. Of 6 processes that grew the metal, it grew it in 3, but all of those are just old cases with one more dose. In 6 that grew an oxide or a nitride, it grew no metal, but nothing else either. For 7 precursors, its temperatures of decomposition were a mean 219 K from the published ones (42% of the absolute temperature; +162 K with its sign), or 120 K (23%; +40 K) if their carbon can become graphite, against 85 K for guessing their median. Many of the published ones are only upper bounds, and one is disputed. On the old cases, which are no test of the changes, it grew the metal in 19 of the 24 that did (RPBE in 4, and rev-vdW-DF2 in 2 if every adsorbate crowds every other), and wrongly in 3 of the 11 that didn't. It was off by 78 K (16%; +58 K) in 18 lowest reported temperatures of growth, against 47 K for guessing, and by 267 K (50%; +255 K) in 8 of decomposition, or 126 K (24%; +37 K) with graphite, against 86 K. Temperatures outside 50 to 650 °C count as those ends, and without graphite 9 of the 15 precursors didn't decompose below 650 °C. Most of the processes that grew the metal burn the ligands of Ru, Rh or Ir, and none confirms the model's growth from a chloride, or of a silicide or an aluminide. The model also missed our pass mark on published processes for Co, Cu, Ni, Pt, W and four nitrides, with no silicide or aluminide among them. They were listed beforehand, but the model was then changed after runs on closely related cycles, and a few weren't calculated. In rev-vdW-DF2 it grew the metal in 13 of 15 that did (7 if every adsorbate crowds every other, and 4 in RPBE), though two of those were only a Cu precursor's own decomposition. The count stayed at 13 until more of nitrogen's steps were added, which made it 14, but that came after these results had been seen, so the gain is no test. It grew the metal in just 2 of 12 more that had been set aside as poorer tests. It grew a conducting nitride in 2 of 10 that did, and only from 450 °C. Of 28 that gave an oxide, another nitride or nothing, it wrongly grew the conductor in 11 (4 with that crowding), and nothing in 14. With O₂ or O₃ as the only co-reactant, all 12 processes of Co, Cu, Ni and W really gave oxides, but it gave the metal in 7. It was off by a mean 122 K (23% of the absolute temperature; +89 K with its sign) in 11 lowest reported temperatures of growth, most of all on the nitrides, against 79 K for guessing their median. In 11 temperatures of decomposition, many only bounds and none on Cu or Ni, it was off by 264 K (51%; +264 K), or 135 K (26%; +84 K) with graphite, against 66 K. Those figures count as 650 °C the 2 that didn't grow below that, and the 7 that didn't decompose (1 with graphite)."], "members": [{"member": "Ru(C6H6)(chd)", "note": "No temperature can be given in rev-vdW-DF2, r²SCAN+rVV10, optB88-vdW and RPBE. The precursor's carbon has no sink in the model's main runs, so any that stays shuts the face, and limits the growth by assumption. A lack of deposition by the precursor alone, or a window's upper end, is therefore no sign that it's stable. In the other limit, if its carbon can also become graphite with no barrier, which may be too easy, the precursor alone first goes on depositing at 250 °C in rev-vdW-DF2. Only bare C atoms and chains become graphite, so any other fragments can jam the face, and delay that by over 100 K."}, {"member": "Ru(CO)5", "note": "Perhaps lower in RPBE. Any metal from the precursor by itself grows at this compound face's rates, though it would soon cover the face, so such growth may be false. The precursor's carbon has no sink in the model's main runs, so any that stays shuts the face, and limits the growth by assumption. A lack of deposition by the precursor alone, or a window's upper end, is therefore no sign that it's stable. In the other limit, if its carbon can also become graphite with no barrier, which may be too easy, the precursor alone first goes on depositing at 125 °C in rev-vdW-DF2. Only bare C atoms and chains become graphite, so any other fragments can jam the face, and delay that by over 100 K.", "rev-vdW-DF2": 398.0, "r²SCAN+rVV10": 423.0, "optB88-vdW": 373.0, "RPBE": 323.0}, {"member": "Ru(EtCp)2", "note": "No temperature can be given in rev-vdW-DF2, r²SCAN+rVV10, optB88-vdW and RPBE. The precursor's carbon has no sink in the model's main runs, so any that stays shuts the face, and limits the growth by assumption. A lack of deposition by the precursor alone, or a window's upper end, is therefore no sign that it's stable. In the other limit, if its carbon can also become graphite with no barrier, which may be too easy, the precursor alone first goes on depositing at 225 °C in rev-vdW-DF2. Only bare C atoms and chains become graphite, so any other fragments can jam the face, and delay that by over 100 K."}, {"member": "Ru(Me-amd)2(CO)2", "note": "No temperature can be given in rev-vdW-DF2, r²SCAN+rVV10, optB88-vdW and RPBE. As the precursor lands, a ligand already lets go of much of its hold on the metal, so its binding includes that, and its first barriers aren't those of the whole molecule. Whether a search finds such a form is partly chance, and can make similar precursors' binding differ by over 2 eV. The precursor's carbon has no sink in the model's main runs, so any that stays shuts the face, and limits the growth by assumption. A lack of deposition by the precursor alone, or a window's upper end, is therefore no sign that it's stable. In the other limit, if its carbon can also become graphite with no barrier, which may be too easy, the precursor alone first goes on depositing at 200 °C in rev-vdW-DF2. Only bare C atoms and chains become graphite, so any other fragments can jam the face, and delay that by over 100 K."}, {"member": "Ru(acac)2(CO)2", "note": "No temperature can be given in rev-vdW-DF2, r²SCAN+rVV10, optB88-vdW and RPBE. The precursor's carbon has no sink in the model's main runs, so any that stays shuts the face, and limits the growth by assumption. A lack of deposition by the precursor alone, or a window's upper end, is therefore no sign that it's stable. In the other limit, if its carbon can also become graphite with no barrier, which may be too easy, the precursor alone first goes on depositing at 450 °C in rev-vdW-DF2. Only bare C atoms and chains become graphite, so any other fragments can jam the face, and delay that by over 100 K."}, {"member": "Ru(acac)3", "note": "No temperature can be given in rev-vdW-DF2, r²SCAN+rVV10, optB88-vdW and RPBE. As the precursor lands, a ligand already lets go of much of its hold on the metal, so its binding includes that, and its first barriers aren't those of the whole molecule. Whether a search finds such a form is partly chance, and can make similar precursors' binding differ by over 2 eV. The precursor's carbon has no sink in the model's main runs, so any that stays shuts the face, and limits the growth by assumption. A lack of deposition by the precursor alone, or a window's upper end, is therefore no sign that it's stable. In the other limit, if its carbon can also become graphite with no barrier, which may be too easy, the precursor alone first goes on depositing at 500 °C in rev-vdW-DF2. Only bare C atoms and chains become graphite, so any other fragments can jam the face, and delay that by over 100 K."}, {"member": "Ru(chd)(CO)3", "note": "Any metal from the precursor by itself grows at this compound face's rates, though it would soon cover the face, so such growth may be false. The precursor's carbon has no sink in the model's main runs, so any that stays shuts the face, and limits the growth by assumption. A lack of deposition by the precursor alone, or a window's upper end, is therefore no sign that it's stable. In the other limit, if its carbon can also become graphite with no barrier, which may be too easy, the precursor alone first goes on depositing at 175 °C in rev-vdW-DF2. Only bare C atoms and chains become graphite, so any other fragments can jam the face, and delay that by over 100 K.", "rev-vdW-DF2": 473.0, "r²SCAN+rVV10": 498.0, "optB88-vdW": 423.0, "RPBE": 448.0}, {"member": "Ru(dmbd)(CO)3", "note": "No temperature can be given in rev-vdW-DF2, r²SCAN+rVV10, optB88-vdW and RPBE. The precursor's carbon has no sink in the model's main runs, so any that stays shuts the face, and limits the growth by assumption. A lack of deposition by the precursor alone, or a window's upper end, is therefore no sign that it's stable. In the other limit, if its carbon can also become graphite with no barrier, which may be too easy, the precursor alone first goes on depositing at 175 °C in rev-vdW-DF2. Only bare C atoms and chains become graphite, so any other fragments can jam the face, and delay that by over 100 K."}, {"member": "Ru(tmm)(CO)3", "note": "No temperature can be given in rev-vdW-DF2, r²SCAN+rVV10, optB88-vdW and RPBE. The precursor's carbon has no sink in the model's main runs, so any that stays shuts the face, and limits the growth by assumption. A lack of deposition by the precursor alone, or a window's upper end, is therefore no sign that it's stable. In the other limit, if its carbon can also become graphite with no barrier, which may be too easy, the precursor alone first goes on depositing at 150 °C in rev-vdW-DF2. Only bare C atoms and chains become graphite, so any other fragments can jam the face, and delay that by over 100 K."}, {"member": "Ru3(CO)12", "note": "Perhaps lower in RPBE. Any metal from the precursor by itself grows at this compound face's rates, though it would soon cover the face, so such growth may be false. The precursor's carbon has no sink in the model's main runs, so any that stays shuts the face, and limits the growth by assumption. A lack of deposition by the precursor alone, or a window's upper end, is therefore no sign that it's stable. In the other limit, if its carbon can also become graphite with no barrier, which may be too easy, the precursor alone first goes on depositing at 150 °C in rev-vdW-DF2. Only bare C atoms and chains become graphite, so any other fragments can jam the face, and delay that by over 100 K.", "rev-vdW-DF2": 423.0, "r²SCAN+rVV10": 473.0, "optB88-vdW": 398.0, "RPBE": 323.0}, {"member": "RuCl4", "note": "Any metal from the precursor by itself grows at this compound face's rates, though it would soon cover the face, so such growth may be false. RuCl3 (which is assumed to be as volatile as RuI3) leaves as fast as its vapour pressure in the model allows at 400 to 600 °C in rev-vdW-DF2; 350 to 600 °C in r²SCAN+rVV10; 425 to 650 °C in optB88-vdW. That rate is an upper bound, and the pressure can be several powers of ten off, so any etching, onset or end of growth there is unsure. Each functional takes free RuCl4 at its own lowest spin, with 0 unpaired electrons in rev-vdW-DF2, but 4 in r²SCAN+rVV10. On the face they all began from rev-vdW-DF2's spin, so one that favours another may bind it too weakly, by up to several tenths of an eV.", "rev-vdW-DF2": 523.0, "r²SCAN+rVV10": 598.0, "optB88-vdW": 523.0, "RPBE": 698.0}, {"member": "RuCp2", "note": "No temperature can be given in rev-vdW-DF2, r²SCAN+rVV10, optB88-vdW and RPBE. The precursor's carbon has no sink in the model's main runs, so any that stays shuts the face, and limits the growth by assumption. A lack of deposition by the precursor alone, or a window's upper end, is therefore no sign that it's stable. In the other limit, if its carbon can also become graphite with no barrier, which may be too easy, the precursor alone first goes on depositing at 250 °C in rev-vdW-DF2. Only bare C atoms and chains become graphite, so any other fragments can jam the face, and delay that by over 100 K."}, {"member": "RuF5", "note": "None up to 923 K in rev-vdW-DF2, r²SCAN+rVV10, optB88-vdW and RPBE. AlF or AlF3 leaves as fast as its vapour pressure in the model allows at 375 °C in rev-vdW-DF2; 425 and 500 °C in r²SCAN+rVV10; 425 °C in optB88-vdW; 150 °C in RPBE. That rate is an upper bound, and the pressure can be several powers of ten off, so any etching, onset or end of growth there is unsure."}, {"member": "RuH2(PF3)4", "note": "None up to 923 K in RPBE. With shared crowding, 623 K. Any metal from the precursor by itself grows at this compound face's rates, though it would soon cover the face, so such growth may be false.", "rev-vdW-DF2": 398.0, "r²SCAN+rVV10": 448.0, "optB88-vdW": 373.0}, {"member": "RuO4", "note": "None up to 923 K in rev-vdW-DF2, r²SCAN+rVV10, optB88-vdW and RPBE. RuO3 leaves as fast as its vapour pressure in the model allows at 425 to 450 °C in rev-vdW-DF2; 625 to 650 °C in r²SCAN+rVV10; 450 to 475 and 525 °C in optB88-vdW. That rate is an upper bound, and the pressure can be several powers of ten off, so any etching, onset or end of growth there is unsure. Near or below the simulated amounts of O*, DFT's layers rebuild the face or react, so their saturation is unsure, and a real face may go on reacting."}, {"member": "[RuCl2(CO)3]2", "note": "Any metal from the precursor by itself grows at this compound face's rates, though it would soon cover the face, so such growth may be false. The precursor's carbon has no sink in the model's main runs, so any that stays shuts the face, and limits the growth by assumption. A lack of deposition by the precursor alone, or a window's upper end, is therefore no sign that it's stable. In the other limit, if its carbon can also become graphite with no barrier, which may be too easy, the precursor alone first goes on depositing at 300 °C in rev-vdW-DF2. Only bare C atoms and chains become graphite, so any other fragments can jam the face, and delay that by over 100 K. RuCl3 (which is assumed to be as volatile as RuI3) leaves as fast as its vapour pressure in the model allows at 425 to 525 °C in rev-vdW-DF2; 375 to 625 °C in r²SCAN+rVV10; 425 to 500 °C in optB88-vdW. That rate is an upper bound, and the pressure can be several powers of ten off, so any etching, onset or end of growth there is unsure.", "rev-vdW-DF2": 573.0, "r²SCAN+rVV10": 648.0, "optB88-vdW": 598.0, "RPBE": 523.0}], "agreement": {"all methods but RPBE": {"on_each_member's_sign": {"agree": 6, "disagree": 0}, "on_each_pair's_order": {"agree": 11, "disagree": 0, "too_close_to_tell": 4}}, "all methods": {"on_each_member's_sign": {"agree": 6, "disagree": 0}, "on_each_pair's_order": {"agree": 10, "disagree": 1, "too_close_to_tell": 4}}, "r²SCAN+rVV10 against rev-vdW-DF2": {"on_each_member's_sign": {"agree": 6, "disagree": 0}, "on_each_pair's_order": {"agree": 11, "disagree": 0, "too_close_to_tell": 4}, "mean_difference": 50.0, "mean_absolute_difference_as_percent_of_the_mean_size": 10.8, "mean_absolute_difference_in_changes_between_members_as_percent_of_their_mean_size": 30.8}, "optB88-vdW against rev-vdW-DF2": {"on_each_member's_sign": {"agree": 6, "disagree": 0}, "on_each_pair's_order": {"agree": 11, "disagree": 0, "too_close_to_tell": 4}, "mean_difference": -16.7, "mean_absolute_difference_as_percent_of_the_mean_size": 5.4, "mean_absolute_difference_in_changes_between_members_as_percent_of_their_mean_size": 34.6}, "RPBE against rev-vdW-DF2": {"on_each_member's_sign": {"agree": 5, "disagree": 0}, "on_each_pair's_order": {"agree": 8, "disagree": 1, "too_close_to_tell": 1}, "mean_difference": -15.0, "mean_absolute_difference_as_percent_of_the_mean_size": 17.8, "mean_absolute_difference_in_changes_between_members_as_percent_of_their_mean_size": 133.3}}}, {"quantity": "the lowest temperature at which one dose of the precursor by itself leaves a C atom a nm² in broken ligands, in K", "methods_and_checks": ["Our own mean-field simulations of thermal ALD on one face of the film, every 25 °C from 50 to 650 °C, with rate constants from plane-wave DFT: rev-vdW-DF2's structures and vibrations, and each functional's single points. Doses are 10 Pa of the precursor for 2 s and 100 Pa of each co-reactant for 10 s. optB88-vdW is close kin to rev-vdW-DF2, and RPBE has no dispersion, which can give a molecule a false barrier to landing. The model has only the film's own surface and buries free carbon only where a quantity says so, so it can miss the decomposition that ends a real window. It assumes that by-products never return, so that an uphill cycle can run, that a dose of Si or B limits itself, and that just one layer of a compound film can react in a cycle, and mixes freely. It also assumes that H and a co-reactant's own species don't crowd the precursor's, though in DFT's layers they do. Many windows rest on that, so a note gives rev-vdW-DF2's value with shared crowding where it differs. Each cycle has its own list of steps, whose choice can change a carbon-bearing precursor's growth hundreds of times, and decide whether there is any. A full layer can jam, since a step's products need their whole size in it, which can give a false lack of growth. Growth can be very sensitive to those sizes: making one residue 7% smaller cut one cycle's a hundredfold, and giving fragments that differ only in H their own sizes, in place of one, moved some onsets by over 200 K, in several functionals alike. Growth counts as the film's where it's near its composition, the precursor doesn't go on depositing with its residues, and no one foreign solid stays favoured, with over one atom a nm² of its foreign elements on the face, through all the doses (in unlimited growth, the precursor's) of the last cycle, or of most of the last ones where they swing. One usually is after some dose, so a real film may be impure. Growth doesn't count as self-limited where a longer dose of the precursor, or of a co-reactant with Al or Zn, was found to raise the deposit steeply, to several layers. All four functionals put every checked deposition from a halide, a carbonyl or RuO4 too far uphill, by about half of its enthalpy's mean size, so a lack of growth, or etching, may be false even where they agree. This model missed our pass mark against published processes (70% of each outcome right, and temperatures within 50 K, better than guessing their median and 75% in order). So did an earlier version, whose cases guided its changes. It ran at its own doses, on flat faces, and is fitted to no case, but wasn't built blind to any. Growth counted, self-limited or not, at any temperature that the paper tried, unless one foreign solid stayed favoured. The figures are rev-vdW-DF2's. Its new cases are too few for a pass. Of 6 processes that grew the metal, it grew it in 3, but all of those are just old cases with one more dose. In 6 that grew an oxide or a nitride, it grew no metal, but nothing else either. For 7 precursors, its temperatures of decomposition were a mean 219 K from the published ones (42% of the absolute temperature; +162 K with its sign), or 120 K (23%; +40 K) if their carbon can become graphite, against 85 K for guessing their median. Many of the published ones are only upper bounds, and one is disputed. On the old cases, which are no test of the changes, it grew the metal in 19 of the 24 that did (RPBE in 4, and rev-vdW-DF2 in 2 if every adsorbate crowds every other), and wrongly in 3 of the 11 that didn't. It was off by 78 K (16%; +58 K) in 18 lowest reported temperatures of growth, against 47 K for guessing, and by 267 K (50%; +255 K) in 8 of decomposition, or 126 K (24%; +37 K) with graphite, against 86 K. Temperatures outside 50 to 650 °C count as those ends, and without graphite 9 of the 15 precursors didn't decompose below 650 °C. Most of the processes that grew the metal burn the ligands of Ru, Rh or Ir, and none confirms the model's growth from a chloride, or of a silicide or an aluminide. The model also missed our pass mark on published processes for Co, Cu, Ni, Pt, W and four nitrides, with no silicide or aluminide among them. They were listed beforehand, but the model was then changed after runs on closely related cycles, and a few weren't calculated. In rev-vdW-DF2 it grew the metal in 13 of 15 that did (7 if every adsorbate crowds every other, and 4 in RPBE), though two of those were only a Cu precursor's own decomposition. The count stayed at 13 until more of nitrogen's steps were added, which made it 14, but that came after these results had been seen, so the gain is no test. It grew the metal in just 2 of 12 more that had been set aside as poorer tests. It grew a conducting nitride in 2 of 10 that did, and only from 450 °C. Of 28 that gave an oxide, another nitride or nothing, it wrongly grew the conductor in 11 (4 with that crowding), and nothing in 14. With O₂ or O₃ as the only co-reactant, all 12 processes of Co, Cu, Ni and W really gave oxides, but it gave the metal in 7. It was off by a mean 122 K (23% of the absolute temperature; +89 K with its sign) in 11 lowest reported temperatures of growth, most of all on the nitrides, against 79 K for guessing their median. In 11 temperatures of decomposition, many only bounds and none on Cu or Ni, it was off by 264 K (51%; +264 K), or 135 K (26%; +84 K) with graphite, against 66 K. Those figures count as 650 °C the 2 that didn't grow below that, and the 7 that didn't decompose (1 with graphite)."], "members": [{"member": "Ru(C6H6)(chd)", "note": "None up to 923 K in RPBE. Perhaps lower in rev-vdW-DF2, r²SCAN+rVV10 and optB88-vdW. The precursor's carbon has no sink in the model's main runs, so any that stays shuts the face, and limits the growth by assumption. A lack of deposition by the precursor alone, or a window's upper end, is therefore no sign that it's stable. In the other limit, if its carbon can also become graphite with no barrier, which may be too easy, the precursor alone first goes on depositing at 250 °C in rev-vdW-DF2. Only bare C atoms and chains become graphite, so any other fragments can jam the face, and delay that by over 100 K.", "rev-vdW-DF2": 323.0, "r²SCAN+rVV10": 323.0, "optB88-vdW": 323.0}, {"member": "Ru(CO)5", "note": "Any metal from the precursor by itself grows at this compound face's rates, though it would soon cover the face, so such growth may be false. The precursor's carbon has no sink in the model's main runs, so any that stays shuts the face, and limits the growth by assumption. A lack of deposition by the precursor alone, or a window's upper end, is therefore no sign that it's stable. In the other limit, if its carbon can also become graphite with no barrier, which may be too easy, the precursor alone first goes on depositing at 125 °C in rev-vdW-DF2. Only bare C atoms and chains become graphite, so any other fragments can jam the face, and delay that by over 100 K.", "rev-vdW-DF2": 673.0, "r²SCAN+rVV10": 698.0, "optB88-vdW": 673.0, "RPBE": 848.0}, {"member": "Ru(EtCp)2", "note": "None up to 923 K in RPBE. Perhaps lower in rev-vdW-DF2, r²SCAN+rVV10 and optB88-vdW. The precursor's carbon has no sink in the model's main runs, so any that stays shuts the face, and limits the growth by assumption. A lack of deposition by the precursor alone, or a window's upper end, is therefore no sign that it's stable. In the other limit, if its carbon can also become graphite with no barrier, which may be too easy, the precursor alone first goes on depositing at 225 °C in rev-vdW-DF2. Only bare C atoms and chains become graphite, so any other fragments can jam the face, and delay that by over 100 K.", "rev-vdW-DF2": 323.0, "r²SCAN+rVV10": 323.0, "optB88-vdW": 323.0}, {"member": "Ru(Me-amd)2(CO)2", "note": "Perhaps lower in rev-vdW-DF2, r²SCAN+rVV10, optB88-vdW and RPBE. As the precursor lands, a ligand already lets go of much of its hold on the metal, so its binding includes that, and its first barriers aren't those of the whole molecule. Whether a search finds such a form is partly chance, and can make similar precursors' binding differ by over 2 eV. The precursor's carbon has no sink in the model's main runs, so any that stays shuts the face, and limits the growth by assumption. A lack of deposition by the precursor alone, or a window's upper end, is therefore no sign that it's stable. In the other limit, if its carbon can also become graphite with no barrier, which may be too easy, the precursor alone first goes on depositing at 200 °C in rev-vdW-DF2. Only bare C atoms and chains become graphite, so any other fragments can jam the face, and delay that by over 100 K.", "rev-vdW-DF2": 323.0, "r²SCAN+rVV10": 323.0, "optB88-vdW": 323.0, "RPBE": 323.0}, {"member": "Ru(acac)2(CO)2", "note": "None up to 923 K in RPBE. Perhaps lower in rev-vdW-DF2, r²SCAN+rVV10 and optB88-vdW. The precursor's carbon has no sink in the model's main runs, so any that stays shuts the face, and limits the growth by assumption. A lack of deposition by the precursor alone, or a window's upper end, is therefore no sign that it's stable. In the other limit, if its carbon can also become graphite with no barrier, which may be too easy, the precursor alone first goes on depositing at 450 °C in rev-vdW-DF2. Only bare C atoms and chains become graphite, so any other fragments can jam the face, and delay that by over 100 K.", "rev-vdW-DF2": 323.0, "r²SCAN+rVV10": 323.0, "optB88-vdW": 323.0}, {"member": "Ru(acac)3", "note": "None up to 923 K in RPBE. Perhaps lower in rev-vdW-DF2, r²SCAN+rVV10 and optB88-vdW. As the precursor lands, a ligand already lets go of much of its hold on the metal, so its binding includes that, and its first barriers aren't those of the whole molecule. Whether a search finds such a form is partly chance, and can make similar precursors' binding differ by over 2 eV. The precursor's carbon has no sink in the model's main runs, so any that stays shuts the face, and limits the growth by assumption. A lack of deposition by the precursor alone, or a window's upper end, is therefore no sign that it's stable. In the other limit, if its carbon can also become graphite with no barrier, which may be too easy, the precursor alone first goes on depositing at 500 °C in rev-vdW-DF2. Only bare C atoms and chains become graphite, so any other fragments can jam the face, and delay that by over 100 K.", "rev-vdW-DF2": 323.0, "r²SCAN+rVV10": 323.0, "optB88-vdW": 323.0}, {"member": "Ru(chd)(CO)3", "note": "Perhaps lower in rev-vdW-DF2 and optB88-vdW. Any metal from the precursor by itself grows at this compound face's rates, though it would soon cover the face, so such growth may be false. The precursor's carbon has no sink in the model's main runs, so any that stays shuts the face, and limits the growth by assumption. A lack of deposition by the precursor alone, or a window's upper end, is therefore no sign that it's stable. In the other limit, if its carbon can also become graphite with no barrier, which may be too easy, the precursor alone first goes on depositing at 175 °C in rev-vdW-DF2. Only bare C atoms and chains become graphite, so any other fragments can jam the face, and delay that by over 100 K.", "rev-vdW-DF2": 323.0, "r²SCAN+rVV10": 348.0, "optB88-vdW": 323.0, "RPBE": 348.0}, {"member": "Ru(dmbd)(CO)3", "note": "The precursor's carbon has no sink in the model's main runs, so any that stays shuts the face, and limits the growth by assumption. A lack of deposition by the precursor alone, or a window's upper end, is therefore no sign that it's stable. In the other limit, if its carbon can also become graphite with no barrier, which may be too easy, the precursor alone first goes on depositing at 175 °C in rev-vdW-DF2. Only bare C atoms and chains become graphite, so any other fragments can jam the face, and delay that by over 100 K.", "rev-vdW-DF2": 423.0, "r²SCAN+rVV10": 423.0, "optB88-vdW": 448.0, "RPBE": 398.0}, {"member": "Ru(tmm)(CO)3", "note": "Perhaps lower in rev-vdW-DF2, r²SCAN+rVV10, optB88-vdW and RPBE. The precursor's carbon has no sink in the model's main runs, so any that stays shuts the face, and limits the growth by assumption. A lack of deposition by the precursor alone, or a window's upper end, is therefore no sign that it's stable. In the other limit, if its carbon can also become graphite with no barrier, which may be too easy, the precursor alone first goes on depositing at 150 °C in rev-vdW-DF2. Only bare C atoms and chains become graphite, so any other fragments can jam the face, and delay that by over 100 K.", "rev-vdW-DF2": 323.0, "r²SCAN+rVV10": 323.0, "optB88-vdW": 323.0, "RPBE": 323.0}, {"member": "Ru3(CO)12", "note": "Any metal from the precursor by itself grows at this compound face's rates, though it would soon cover the face, so such growth may be false. The precursor's carbon has no sink in the model's main runs, so any that stays shuts the face, and limits the growth by assumption. A lack of deposition by the precursor alone, or a window's upper end, is therefore no sign that it's stable. In the other limit, if its carbon can also become graphite with no barrier, which may be too easy, the precursor alone first goes on depositing at 150 °C in rev-vdW-DF2. Only bare C atoms and chains become graphite, so any other fragments can jam the face, and delay that by over 100 K.", "rev-vdW-DF2": 673.0, "r²SCAN+rVV10": 698.0, "optB88-vdW": 673.0, "RPBE": 848.0}, {"member": "RuCp2", "note": "None up to 923 K in RPBE. Perhaps lower in rev-vdW-DF2, r²SCAN+rVV10 and optB88-vdW. The precursor's carbon has no sink in the model's main runs, so any that stays shuts the face, and limits the growth by assumption. A lack of deposition by the precursor alone, or a window's upper end, is therefore no sign that it's stable. In the other limit, if its carbon can also become graphite with no barrier, which may be too easy, the precursor alone first goes on depositing at 250 °C in rev-vdW-DF2. Only bare C atoms and chains become graphite, so any other fragments can jam the face, and delay that by over 100 K.", "rev-vdW-DF2": 323.0, "r²SCAN+rVV10": 323.0, "optB88-vdW": 323.0}, {"member": "[RuCl2(CO)3]2", "note": "None up to 923 K in rev-vdW-DF2, r²SCAN+rVV10, optB88-vdW and RPBE. Any metal from the precursor by itself grows at this compound face's rates, though it would soon cover the face, so such growth may be false. The precursor's carbon has no sink in the model's main runs, so any that stays shuts the face, and limits the growth by assumption. A lack of deposition by the precursor alone, or a window's upper end, is therefore no sign that it's stable. In the other limit, if its carbon can also become graphite with no barrier, which may be too easy, the precursor alone first goes on depositing at 300 °C in rev-vdW-DF2. Only bare C atoms and chains become graphite, so any other fragments can jam the face, and delay that by over 100 K. RuCl3 (which is assumed to be as volatile as RuI3) leaves as fast as its vapour pressure in the model allows at 425 to 525 °C in rev-vdW-DF2; 375 to 625 °C in r²SCAN+rVV10; 425 to 500 °C in optB88-vdW. That rate is an upper bound, and the pressure can be several powers of ten off, so any etching, onset or end of growth there is unsure."}], "agreement": {"all methods but RPBE": {"on_each_member's_sign": {"agree": 11, "disagree": 0}, "on_each_pair's_order": {"agree": 26, "disagree": 0, "too_close_to_tell": 29}}, "all methods": {"on_each_member's_sign": {"agree": 11, "disagree": 0}, "on_each_pair's_order": {"agree": 26, "disagree": 0, "too_close_to_tell": 29}}, "r²SCAN+rVV10 against rev-vdW-DF2": {"on_each_member's_sign": {"agree": 11, "disagree": 0}, "on_each_pair's_order": {"agree": 26, "disagree": 0, "too_close_to_tell": 29}, "mean_difference": 6.82, "mean_absolute_difference_as_percent_of_the_mean_size": 1.7, "mean_absolute_difference_in_changes_between_members_as_percent_of_their_mean_size": 8.7}, "optB88-vdW against rev-vdW-DF2": {"on_each_member's_sign": {"agree": 11, "disagree": 0}, "on_each_pair's_order": {"agree": 26, "disagree": 0, "too_close_to_tell": 29}, "mean_difference": 2.27, "mean_absolute_difference_as_percent_of_the_mean_size": 0.6, "mean_absolute_difference_in_changes_between_members_as_percent_of_their_mean_size": 3.6}, "RPBE against rev-vdW-DF2": {"on_each_member's_sign": {"agree": 6, "disagree": 0}, "on_each_pair's_order": {"agree": 11, "disagree": 0, "too_close_to_tell": 4}, "mean_difference": 58.3, "mean_absolute_difference_as_percent_of_the_mean_size": 14.6, "mean_absolute_difference_in_changes_between_members_as_percent_of_their_mean_size": 53.4}}}, {"quantity": "the lowest temperature at which the precursor by itself goes on depositing if its carbon can also become graphite with no barrier, in K", "methods_and_checks": ["Our own mean-field simulations of thermal ALD on one face of the film, every 25 °C from 50 to 650 °C, with rate constants from plane-wave DFT: rev-vdW-DF2's structures and vibrations, and each functional's single points. Doses are 10 Pa of the precursor for 2 s and 100 Pa of each co-reactant for 10 s. optB88-vdW is close kin to rev-vdW-DF2, and RPBE has no dispersion, which can give a molecule a false barrier to landing. The model has only the film's own surface and buries free carbon only where a quantity says so, so it can miss the decomposition that ends a real window. It assumes that by-products never return, so that an uphill cycle can run, that a dose of Si or B limits itself, and that just one layer of a compound film can react in a cycle, and mixes freely. It also assumes that H and a co-reactant's own species don't crowd the precursor's, though in DFT's layers they do. Many windows rest on that, so a note gives rev-vdW-DF2's value with shared crowding where it differs. Each cycle has its own list of steps, whose choice can change a carbon-bearing precursor's growth hundreds of times, and decide whether there is any. A full layer can jam, since a step's products need their whole size in it, which can give a false lack of growth. Growth can be very sensitive to those sizes: making one residue 7% smaller cut one cycle's a hundredfold, and giving fragments that differ only in H their own sizes, in place of one, moved some onsets by over 200 K, in several functionals alike. Growth counts as the film's where it's near its composition, the precursor doesn't go on depositing with its residues, and no one foreign solid stays favoured, with over one atom a nm² of its foreign elements on the face, through all the doses (in unlimited growth, the precursor's) of the last cycle, or of most of the last ones where they swing. One usually is after some dose, so a real film may be impure. Growth doesn't count as self-limited where a longer dose of the precursor, or of a co-reactant with Al or Zn, was found to raise the deposit steeply, to several layers. All four functionals put every checked deposition from a halide, a carbonyl or RuO4 too far uphill, by about half of its enthalpy's mean size, so a lack of growth, or etching, may be false even where they agree. This model missed our pass mark against published processes (70% of each outcome right, and temperatures within 50 K, better than guessing their median and 75% in order). So did an earlier version, whose cases guided its changes. It ran at its own doses, on flat faces, and is fitted to no case, but wasn't built blind to any. Growth counted, self-limited or not, at any temperature that the paper tried, unless one foreign solid stayed favoured. The figures are rev-vdW-DF2's. Its new cases are too few for a pass. Of 6 processes that grew the metal, it grew it in 3, but all of those are just old cases with one more dose. In 6 that grew an oxide or a nitride, it grew no metal, but nothing else either. For 7 precursors, its temperatures of decomposition were a mean 219 K from the published ones (42% of the absolute temperature; +162 K with its sign), or 120 K (23%; +40 K) if their carbon can become graphite, against 85 K for guessing their median. Many of the published ones are only upper bounds, and one is disputed. On the old cases, which are no test of the changes, it grew the metal in 19 of the 24 that did (RPBE in 4, and rev-vdW-DF2 in 2 if every adsorbate crowds every other), and wrongly in 3 of the 11 that didn't. It was off by 78 K (16%; +58 K) in 18 lowest reported temperatures of growth, against 47 K for guessing, and by 267 K (50%; +255 K) in 8 of decomposition, or 126 K (24%; +37 K) with graphite, against 86 K. Temperatures outside 50 to 650 °C count as those ends, and without graphite 9 of the 15 precursors didn't decompose below 650 °C. Most of the processes that grew the metal burn the ligands of Ru, Rh or Ir, and none confirms the model's growth from a chloride, or of a silicide or an aluminide. The model also missed our pass mark on published processes for Co, Cu, Ni, Pt, W and four nitrides, with no silicide or aluminide among them. They were listed beforehand, but the model was then changed after runs on closely related cycles, and a few weren't calculated. In rev-vdW-DF2 it grew the metal in 13 of 15 that did (7 if every adsorbate crowds every other, and 4 in RPBE), though two of those were only a Cu precursor's own decomposition. The count stayed at 13 until more of nitrogen's steps were added, which made it 14, but that came after these results had been seen, so the gain is no test. It grew the metal in just 2 of 12 more that had been set aside as poorer tests. It grew a conducting nitride in 2 of 10 that did, and only from 450 °C. Of 28 that gave an oxide, another nitride or nothing, it wrongly grew the conductor in 11 (4 with that crowding), and nothing in 14. With O₂ or O₃ as the only co-reactant, all 12 processes of Co, Cu, Ni and W really gave oxides, but it gave the metal in 7. It was off by a mean 122 K (23% of the absolute temperature; +89 K with its sign) in 11 lowest reported temperatures of growth, most of all on the nitrides, against 79 K for guessing their median. In 11 temperatures of decomposition, many only bounds and none on Cu or Ni, it was off by 264 K (51%; +264 K), or 135 K (26%; +84 K) with graphite, against 66 K. Those figures count as 650 °C the 2 that didn't grow below that, and the 7 that didn't decompose (1 with graphite)."], "members": [{"member": "Ru(C6H6)(chd)", "note": "No temperature can be given in RPBE. With shared crowding, 598 K. The precursor's carbon has no sink in the model's main runs, so any that stays shuts the face, and limits the growth by assumption. A lack of deposition by the precursor alone, or a window's upper end, is therefore no sign that it's stable. In the other limit, if its carbon can also become graphite with no barrier, which may be too easy, the precursor alone first goes on depositing at 250 °C in rev-vdW-DF2. Only bare C atoms and chains become graphite, so any other fragments can jam the face, and delay that by over 100 K.", "rev-vdW-DF2": 523.0, "r²SCAN+rVV10": 473.0, "optB88-vdW": 573.0}, {"member": "Ru(CO)5", "note": "Perhaps lower in RPBE. Any metal from the precursor by itself grows at this compound face's rates, though it would soon cover the face, so such growth may be false. The precursor's carbon has no sink in the model's main runs, so any that stays shuts the face, and limits the growth by assumption. A lack of deposition by the precursor alone, or a window's upper end, is therefore no sign that it's stable. In the other limit, if its carbon can also become graphite with no barrier, which may be too easy, the precursor alone first goes on depositing at 125 °C in rev-vdW-DF2. Only bare C atoms and chains become graphite, so any other fragments can jam the face, and delay that by over 100 K.", "rev-vdW-DF2": 398.0, "r²SCAN+rVV10": 423.0, "optB88-vdW": 373.0, "RPBE": 323.0}, {"member": "Ru(EtCp)2", "note": "No temperature can be given in RPBE. The precursor's carbon has no sink in the model's main runs, so any that stays shuts the face, and limits the growth by assumption. A lack of deposition by the precursor alone, or a window's upper end, is therefore no sign that it's stable. In the other limit, if its carbon can also become graphite with no barrier, which may be too easy, the precursor alone first goes on depositing at 225 °C in rev-vdW-DF2. Only bare C atoms and chains become graphite, so any other fragments can jam the face, and delay that by over 100 K.", "rev-vdW-DF2": 498.0, "r²SCAN+rVV10": 573.0, "optB88-vdW": 498.0}, {"member": "Ru(Me-amd)2(CO)2", "note": "No temperature can be given in RPBE. As the precursor lands, a ligand already lets go of much of its hold on the metal, so its binding includes that, and its first barriers aren't those of the whole molecule. Whether a search finds such a form is partly chance, and can make similar precursors' binding differ by over 2 eV. The precursor's carbon has no sink in the model's main runs, so any that stays shuts the face, and limits the growth by assumption. A lack of deposition by the precursor alone, or a window's upper end, is therefore no sign that it's stable. In the other limit, if its carbon can also become graphite with no barrier, which may be too easy, the precursor alone first goes on depositing at 200 °C in rev-vdW-DF2. Only bare C atoms and chains become graphite, so any other fragments can jam the face, and delay that by over 100 K.", "rev-vdW-DF2": 473.0, "r²SCAN+rVV10": 498.0, "optB88-vdW": 473.0}, {"member": "Ru(acac)2(CO)2", "note": "No temperature can be given in RPBE. With shared crowding, 698 K. The precursor's carbon has no sink in the model's main runs, so any that stays shuts the face, and limits the growth by assumption. A lack of deposition by the precursor alone, or a window's upper end, is therefore no sign that it's stable. In the other limit, if its carbon can also become graphite with no barrier, which may be too easy, the precursor alone first goes on depositing at 450 °C in rev-vdW-DF2. Only bare C atoms and chains become graphite, so any other fragments can jam the face, and delay that by over 100 K.", "rev-vdW-DF2": 723.0, "r²SCAN+rVV10": 773.0, "optB88-vdW": 773.0}, {"member": "Ru(acac)3", "note": "No temperature can be given in RPBE. With shared crowding, 698 K. As the precursor lands, a ligand already lets go of much of its hold on the metal, so its binding includes that, and its first barriers aren't those of the whole molecule. Whether a search finds such a form is partly chance, and can make similar precursors' binding differ by over 2 eV. The precursor's carbon has no sink in the model's main runs, so any that stays shuts the face, and limits the growth by assumption. A lack of deposition by the precursor alone, or a window's upper end, is therefore no sign that it's stable. In the other limit, if its carbon can also become graphite with no barrier, which may be too easy, the precursor alone first goes on depositing at 500 °C in rev-vdW-DF2. Only bare C atoms and chains become graphite, so any other fragments can jam the face, and delay that by over 100 K.", "rev-vdW-DF2": 773.0, "r²SCAN+rVV10": 748.0, "optB88-vdW": 798.0}, {"member": "Ru(chd)(CO)3", "note": "Any metal from the precursor by itself grows at this compound face's rates, though it would soon cover the face, so such growth may be false. The precursor's carbon has no sink in the model's main runs, so any that stays shuts the face, and limits the growth by assumption. A lack of deposition by the precursor alone, or a window's upper end, is therefore no sign that it's stable. In the other limit, if its carbon can also become graphite with no barrier, which may be too easy, the precursor alone first goes on depositing at 175 °C in rev-vdW-DF2. Only bare C atoms and chains become graphite, so any other fragments can jam the face, and delay that by over 100 K.", "rev-vdW-DF2": 448.0, "r²SCAN+rVV10": 473.0, "optB88-vdW": 423.0, "RPBE": 448.0}, {"member": "Ru(dmbd)(CO)3", "note": "The precursor's carbon has no sink in the model's main runs, so any that stays shuts the face, and limits the growth by assumption. A lack of deposition by the precursor alone, or a window's upper end, is therefore no sign that it's stable. In the other limit, if its carbon can also become graphite with no barrier, which may be too easy, the precursor alone first goes on depositing at 175 °C in rev-vdW-DF2. Only bare C atoms and chains become graphite, so any other fragments can jam the face, and delay that by over 100 K.", "rev-vdW-DF2": 448.0, "r²SCAN+rVV10": 473.0, "optB88-vdW": 448.0, "RPBE": 523.0}, {"member": "Ru(tmm)(CO)3", "note": "With shared crowding, 448 K. The precursor's carbon has no sink in the model's main runs, so any that stays shuts the face, and limits the growth by assumption. A lack of deposition by the precursor alone, or a window's upper end, is therefore no sign that it's stable. In the other limit, if its carbon can also become graphite with no barrier, which may be too easy, the precursor alone first goes on depositing at 150 °C in rev-vdW-DF2. Only bare C atoms and chains become graphite, so any other fragments can jam the face, and delay that by over 100 K.", "rev-vdW-DF2": 423.0, "r²SCAN+rVV10": 423.0, "optB88-vdW": 423.0, "RPBE": 423.0}, {"member": "Ru3(CO)12", "note": "Perhaps lower in RPBE. Any metal from the precursor by itself grows at this compound face's rates, though it would soon cover the face, so such growth may be false. The precursor's carbon has no sink in the model's main runs, so any that stays shuts the face, and limits the growth by assumption. A lack of deposition by the precursor alone, or a window's upper end, is therefore no sign that it's stable. In the other limit, if its carbon can also become graphite with no barrier, which may be too easy, the precursor alone first goes on depositing at 150 °C in rev-vdW-DF2. Only bare C atoms and chains become graphite, so any other fragments can jam the face, and delay that by over 100 K.", "rev-vdW-DF2": 423.0, "r²SCAN+rVV10": 473.0, "optB88-vdW": 398.0, "RPBE": 323.0}, {"member": "RuCp2", "note": "No temperature can be given in RPBE. The precursor's carbon has no sink in the model's main runs, so any that stays shuts the face, and limits the growth by assumption. A lack of deposition by the precursor alone, or a window's upper end, is therefore no sign that it's stable. In the other limit, if its carbon can also become graphite with no barrier, which may be too easy, the precursor alone first goes on depositing at 250 °C in rev-vdW-DF2. Only bare C atoms and chains become graphite, so any other fragments can jam the face, and delay that by over 100 K.", "rev-vdW-DF2": 523.0, "r²SCAN+rVV10": 548.0, "optB88-vdW": 548.0}, {"member": "[RuCl2(CO)3]2", "note": "Any metal from the precursor by itself grows at this compound face's rates, though it would soon cover the face, so such growth may be false. The precursor's carbon has no sink in the model's main runs, so any that stays shuts the face, and limits the growth by assumption. A lack of deposition by the precursor alone, or a window's upper end, is therefore no sign that it's stable. In the other limit, if its carbon can also become graphite with no barrier, which may be too easy, the precursor alone first goes on depositing at 300 °C in rev-vdW-DF2. Only bare C atoms and chains become graphite, so any other fragments can jam the face, and delay that by over 100 K. RuCl3 (which is assumed to be as volatile as RuI3) leaves as fast as its vapour pressure in the model allows at 425 to 525 °C in rev-vdW-DF2; 375 to 625 °C in r²SCAN+rVV10; 425 to 500 °C in optB88-vdW. That rate is an upper bound, and the pressure can be several powers of ten off, so any etching, onset or end of growth there is unsure.", "rev-vdW-DF2": 573.0, "r²SCAN+rVV10": 648.0, "optB88-vdW": 598.0, "RPBE": 523.0}], "agreement": {"all methods but RPBE": {"on_each_member's_sign": {"agree": 12, "disagree": 0}, "on_each_pair's_order": {"agree": 45, "disagree": 1, "too_close_to_tell": 20}}, "all methods": {"on_each_member's_sign": {"agree": 12, "disagree": 0}, "on_each_pair's_order": {"agree": 44, "disagree": 2, "too_close_to_tell": 20}}, "r²SCAN+rVV10 against rev-vdW-DF2": {"on_each_member's_sign": {"agree": 12, "disagree": 0}, "on_each_pair's_order": {"agree": 46, "disagree": 0, "too_close_to_tell": 20}, "mean_absolute_difference_as_percent_of_the_mean_size": 7.2, "mean_absolute_difference_in_changes_between_members_as_percent_of_their_mean_size": 32.4}, "optB88-vdW against rev-vdW-DF2": {"on_each_member's_sign": {"agree": 12, "disagree": 0}, "on_each_pair's_order": {"agree": 50, "disagree": 0, "too_close_to_tell": 16}, "mean_difference": 8.33, "mean_absolute_difference_as_percent_of_the_mean_size": 4.0, "mean_absolute_difference_in_changes_between_members_as_percent_of_their_mean_size": 24.1}, "RPBE against rev-vdW-DF2": {"on_each_member's_sign": {"agree": 6, "disagree": 0}, "on_each_pair's_order": {"agree": 6, "disagree": 0, "too_close_to_tell": 9}, "mean_absolute_difference_as_percent_of_the_mean_size": 11.1, "mean_absolute_difference_in_changes_between_members_as_percent_of_their_mean_size": 117.9}}}, {"quantity": "the width of the film's window of self-limited growth up to 400 °C, in K (25 for each temperature in it)", "methods_and_checks": ["Our own mean-field simulations of thermal ALD on one face of the film, every 25 °C from 50 to 650 °C, with rate constants from plane-wave DFT: rev-vdW-DF2's structures and vibrations, and each functional's single points. Doses are 10 Pa of the precursor for 2 s and 100 Pa of each co-reactant for 10 s. optB88-vdW is close kin to rev-vdW-DF2, and RPBE has no dispersion, which can give a molecule a false barrier to landing. The model has only the film's own surface and buries free carbon only where a quantity says so, so it can miss the decomposition that ends a real window. It assumes that by-products never return, so that an uphill cycle can run, that a dose of Si or B limits itself, and that just one layer of a compound film can react in a cycle, and mixes freely. It also assumes that H and a co-reactant's own species don't crowd the precursor's, though in DFT's layers they do. Many windows rest on that, so a note gives rev-vdW-DF2's value with shared crowding where it differs. Each cycle has its own list of steps, whose choice can change a carbon-bearing precursor's growth hundreds of times, and decide whether there is any. A full layer can jam, since a step's products need their whole size in it, which can give a false lack of growth. Growth can be very sensitive to those sizes: making one residue 7% smaller cut one cycle's a hundredfold, and giving fragments that differ only in H their own sizes, in place of one, moved some onsets by over 200 K, in several functionals alike. Growth counts as the film's where it's near its composition, the precursor doesn't go on depositing with its residues, and no one foreign solid stays favoured, with over one atom a nm² of its foreign elements on the face, through all the doses (in unlimited growth, the precursor's) of the last cycle, or of most of the last ones where they swing. One usually is after some dose, so a real film may be impure. Growth doesn't count as self-limited where a longer dose of the precursor, or of a co-reactant with Al or Zn, was found to raise the deposit steeply, to several layers. All four functionals put every checked deposition from a halide, a carbonyl or RuO4 too far uphill, by about half of its enthalpy's mean size, so a lack of growth, or etching, may be false even where they agree. This model missed our pass mark against published processes (70% of each outcome right, and temperatures within 50 K, better than guessing their median and 75% in order). So did an earlier version, whose cases guided its changes. It ran at its own doses, on flat faces, and is fitted to no case, but wasn't built blind to any. Growth counted, self-limited or not, at any temperature that the paper tried, unless one foreign solid stayed favoured. The figures are rev-vdW-DF2's. Its new cases are too few for a pass. Of 6 processes that grew the metal, it grew it in 3, but all of those are just old cases with one more dose. In 6 that grew an oxide or a nitride, it grew no metal, but nothing else either. For 7 precursors, its temperatures of decomposition were a mean 219 K from the published ones (42% of the absolute temperature; +162 K with its sign), or 120 K (23%; +40 K) if their carbon can become graphite, against 85 K for guessing their median. Many of the published ones are only upper bounds, and one is disputed. On the old cases, which are no test of the changes, it grew the metal in 19 of the 24 that did (RPBE in 4, and rev-vdW-DF2 in 2 if every adsorbate crowds every other), and wrongly in 3 of the 11 that didn't. It was off by 78 K (16%; +58 K) in 18 lowest reported temperatures of growth, against 47 K for guessing, and by 267 K (50%; +255 K) in 8 of decomposition, or 126 K (24%; +37 K) with graphite, against 86 K. Temperatures outside 50 to 650 °C count as those ends, and without graphite 9 of the 15 precursors didn't decompose below 650 °C. Most of the processes that grew the metal burn the ligands of Ru, Rh or Ir, and none confirms the model's growth from a chloride, or of a silicide or an aluminide. The model also missed our pass mark on published processes for Co, Cu, Ni, Pt, W and four nitrides, with no silicide or aluminide among them. They were listed beforehand, but the model was then changed after runs on closely related cycles, and a few weren't calculated. In rev-vdW-DF2 it grew the metal in 13 of 15 that did (7 if every adsorbate crowds every other, and 4 in RPBE), though two of those were only a Cu precursor's own decomposition. The count stayed at 13 until more of nitrogen's steps were added, which made it 14, but that came after these results had been seen, so the gain is no test. It grew the metal in just 2 of 12 more that had been set aside as poorer tests. It grew a conducting nitride in 2 of 10 that did, and only from 450 °C. Of 28 that gave an oxide, another nitride or nothing, it wrongly grew the conductor in 11 (4 with that crowding), and nothing in 14. With O₂ or O₃ as the only co-reactant, all 12 processes of Co, Cu, Ni and W really gave oxides, but it gave the metal in 7. It was off by a mean 122 K (23% of the absolute temperature; +89 K with its sign) in 11 lowest reported temperatures of growth, most of all on the nitrides, against 79 K for guessing their median. In 11 temperatures of decomposition, many only bounds and none on Cu or Ni, it was off by 264 K (51%; +264 K), or 135 K (26%; +84 K) with graphite, against 66 K. Those figures count as 650 °C the 2 that didn't grow below that, and the 7 that didn't decompose (1 with graphite)."], "members": [{"member": "Ru(C6H6)(chd)", "note": "The precursor's carbon has no sink in the model's main runs, so any that stays shuts the face, and limits the growth by assumption. A lack of deposition by the precursor alone, or a window's upper end, is therefore no sign that it's stable. In the other limit, if its carbon can also become graphite with no barrier, which may be too easy, the precursor alone first goes on depositing at 250 °C in rev-vdW-DF2. Only bare C atoms and chains become graphite, so any other fragments can jam the face, and delay that by over 100 K.", "rev-vdW-DF2": 0.0, "r²SCAN+rVV10": 0.0, "optB88-vdW": 0.0, "RPBE": 0.0}, {"member": "Ru(CO)5", "note": "Any metal from the precursor by itself grows at this compound face's rates, though it would soon cover the face, so such growth may be false. The precursor's carbon has no sink in the model's main runs, so any that stays shuts the face, and limits the growth by assumption. A lack of deposition by the precursor alone, or a window's upper end, is therefore no sign that it's stable. In the other limit, if its carbon can also become graphite with no barrier, which may be too easy, the precursor alone first goes on depositing at 125 °C in rev-vdW-DF2. Only bare C atoms and chains become graphite, so any other fragments can jam the face, and delay that by over 100 K.", "rev-vdW-DF2": 0.0, "r²SCAN+rVV10": 0.0, "optB88-vdW": 0.0, "RPBE": 0.0}, {"member": "Ru(EtCp)2", "note": "The precursor's carbon has no sink in the model's main runs, so any that stays shuts the face, and limits the growth by assumption. A lack of deposition by the precursor alone, or a window's upper end, is therefore no sign that it's stable. In the other limit, if its carbon can also become graphite with no barrier, which may be too easy, the precursor alone first goes on depositing at 225 °C in rev-vdW-DF2. Only bare C atoms and chains become graphite, so any other fragments can jam the face, and delay that by over 100 K.", "rev-vdW-DF2": 0.0, "r²SCAN+rVV10": 0.0, "optB88-vdW": 0.0, "RPBE": 0.0}, {"member": "Ru(Me-amd)2(CO)2", "note": "As the precursor lands, a ligand already lets go of much of its hold on the metal, so its binding includes that, and its first barriers aren't those of the whole molecule. Whether a search finds such a form is partly chance, and can make similar precursors' binding differ by over 2 eV. The precursor's carbon has no sink in the model's main runs, so any that stays shuts the face, and limits the growth by assumption. A lack of deposition by the precursor alone, or a window's upper end, is therefore no sign that it's stable. In the other limit, if its carbon can also become graphite with no barrier, which may be too easy, the precursor alone first goes on depositing at 200 °C in rev-vdW-DF2. Only bare C atoms and chains become graphite, so any other fragments can jam the face, and delay that by over 100 K.", "rev-vdW-DF2": 0.0, "r²SCAN+rVV10": 0.0, "optB88-vdW": 0.0, "RPBE": 0.0}, {"member": "Ru(acac)2(CO)2", "note": "The precursor's carbon has no sink in the model's main runs, so any that stays shuts the face, and limits the growth by assumption. A lack of deposition by the precursor alone, or a window's upper end, is therefore no sign that it's stable. In the other limit, if its carbon can also become graphite with no barrier, which may be too easy, the precursor alone first goes on depositing at 450 °C in rev-vdW-DF2. Only bare C atoms and chains become graphite, so any other fragments can jam the face, and delay that by over 100 K.", "rev-vdW-DF2": 0.0, "r²SCAN+rVV10": 0.0, "optB88-vdW": 0.0, "RPBE": 0.0}, {"member": "Ru(acac)3", "note": "As the precursor lands, a ligand already lets go of much of its hold on the metal, so its binding includes that, and its first barriers aren't those of the whole molecule. Whether a search finds such a form is partly chance, and can make similar precursors' binding differ by over 2 eV. The precursor's carbon has no sink in the model's main runs, so any that stays shuts the face, and limits the growth by assumption. A lack of deposition by the precursor alone, or a window's upper end, is therefore no sign that it's stable. In the other limit, if its carbon can also become graphite with no barrier, which may be too easy, the precursor alone first goes on depositing at 500 °C in rev-vdW-DF2. Only bare C atoms and chains become graphite, so any other fragments can jam the face, and delay that by over 100 K.", "rev-vdW-DF2": 0.0, "r²SCAN+rVV10": 0.0, "optB88-vdW": 0.0, "RPBE": 0.0}, {"member": "Ru(chd)(CO)3", "note": "Any metal from the precursor by itself grows at this compound face's rates, though it would soon cover the face, so such growth may be false. The precursor's carbon has no sink in the model's main runs, so any that stays shuts the face, and limits the growth by assumption. A lack of deposition by the precursor alone, or a window's upper end, is therefore no sign that it's stable. In the other limit, if its carbon can also become graphite with no barrier, which may be too easy, the precursor alone first goes on depositing at 175 °C in rev-vdW-DF2. Only bare C atoms and chains become graphite, so any other fragments can jam the face, and delay that by over 100 K. At 200 °C in rev-vdW-DF2; 225 °C in r²SCAN+rVV10; 200 °C in RPBE the cycles don't settle, but swing, and their mean is given. Such swings need the model's uniform layer, and may not be real.", "rev-vdW-DF2": 0.0, "r²SCAN+rVV10": 0.0, "optB88-vdW": 0.0, "RPBE": 0.0}, {"member": "Ru(dmbd)(CO)3", "note": "The precursor's carbon has no sink in the model's main runs, so any that stays shuts the face, and limits the growth by assumption. A lack of deposition by the precursor alone, or a window's upper end, is therefore no sign that it's stable. In the other limit, if its carbon can also become graphite with no barrier, which may be too easy, the precursor alone first goes on depositing at 175 °C in rev-vdW-DF2. Only bare C atoms and chains become graphite, so any other fragments can jam the face, and delay that by over 100 K.", "rev-vdW-DF2": 0.0, "r²SCAN+rVV10": 0.0, "optB88-vdW": 0.0, "RPBE": 0.0}, {"member": "Ru(tmm)(CO)3", "note": "The precursor's carbon has no sink in the model's main runs, so any that stays shuts the face, and limits the growth by assumption. A lack of deposition by the precursor alone, or a window's upper end, is therefore no sign that it's stable. In the other limit, if its carbon can also become graphite with no barrier, which may be too easy, the precursor alone first goes on depositing at 150 °C in rev-vdW-DF2. Only bare C atoms and chains become graphite, so any other fragments can jam the face, and delay that by over 100 K.", "rev-vdW-DF2": 0.0, "r²SCAN+rVV10": 0.0, "optB88-vdW": 0.0, "RPBE": 0.0}, {"member": "Ru3(CO)12", "note": "Any metal from the precursor by itself grows at this compound face's rates, though it would soon cover the face, so such growth may be false. The precursor's carbon has no sink in the model's main runs, so any that stays shuts the face, and limits the growth by assumption. A lack of deposition by the precursor alone, or a window's upper end, is therefore no sign that it's stable. In the other limit, if its carbon can also become graphite with no barrier, which may be too easy, the precursor alone first goes on depositing at 150 °C in rev-vdW-DF2. Only bare C atoms and chains become graphite, so any other fragments can jam the face, and delay that by over 100 K. Growth counts as self-limited at 200 °C in r²SCAN+rVV10, though it's unlimited at a lower temperature. Only thresholds tell the two apart, so it may still rise in step with the dose.", "rev-vdW-DF2": 0.0, "r²SCAN+rVV10": 0.0, "optB88-vdW": 0.0, "RPBE": 0.0}, {"member": "RuCl4", "note": "Any metal from the precursor by itself grows at this compound face's rates, though it would soon cover the face, so such growth may be false. AlCl or AlCl3 or RuCl3 (which is assumed to be as volatile as RuI3) leaves as fast as its vapour pressure in the model allows at 175 and 400 to 600 °C in rev-vdW-DF2; 350 to 600 °C in r²SCAN+rVV10; 75, 175 and 425 to 650 °C in optB88-vdW. That rate is an upper bound, and the pressure can be several powers of ten off, so any etching, onset or end of growth there is unsure. Each functional takes free RuCl4 at its own lowest spin, with 0 unpaired electrons in rev-vdW-DF2, but 4 in r²SCAN+rVV10. On the face they all began from rev-vdW-DF2's spin, so one that favours another may bind it too weakly, by up to several tenths of an eV. At 175, 225 and 275 to 325 °C in rev-vdW-DF2; 175 °C in r²SCAN+rVV10; 75 and 175 °C in optB88-vdW the cycles don't settle, but swing, and their mean is given. Such swings need the model's uniform layer, and may not be real. In rev-vdW-DF2 at 175 to 400 °C a dose converts or removes nearly all of the main solid in the one layer within reach, so with a deeper reach it might go on.", "rev-vdW-DF2": 0.0, "r²SCAN+rVV10": 0.0, "optB88-vdW": 0.0}, {"member": "RuCp2", "note": "The precursor's carbon has no sink in the model's main runs, so any that stays shuts the face, and limits the growth by assumption. A lack of deposition by the precursor alone, or a window's upper end, is therefore no sign that it's stable. In the other limit, if its carbon can also become graphite with no barrier, which may be too easy, the precursor alone first goes on depositing at 250 °C in rev-vdW-DF2. Only bare C atoms and chains become graphite, so any other fragments can jam the face, and delay that by over 100 K.", "rev-vdW-DF2": 0.0, "r²SCAN+rVV10": 0.0, "optB88-vdW": 0.0, "RPBE": 0.0}, {"member": "RuF5", "note": "AlF or AlF3 leaves as fast as its vapour pressure in the model allows at 375 to 500 °C in rev-vdW-DF2; 425 and 500 to 650 °C in r²SCAN+rVV10; 250 and 400 to 550 °C in optB88-vdW; 150 °C in RPBE. That rate is an upper bound, and the pressure can be several powers of ten off, so any etching, onset or end of growth there is unsure. At 375 °C in rev-vdW-DF2 the cycles don't settle, but swing, and their mean is given. Such swings need the model's uniform layer, and may not be real. In rev-vdW-DF2 at 375 to 400 °C a dose converts or removes nearly all of the main solid in the one layer within reach, so with a deeper reach it might go on.", "rev-vdW-DF2": 0.0, "r²SCAN+rVV10": 0.0, "optB88-vdW": 0.0, "RPBE": 0.0}, {"member": "RuH2(PF3)4", "note": "Any metal from the precursor by itself grows at this compound face's rates, though it would soon cover the face, so such growth may be false.", "rev-vdW-DF2": 0.0, "r²SCAN+rVV10": 0.0, "optB88-vdW": 0.0, "RPBE": 0.0}, {"member": "RuO4", "note": "RuO3 leaves as fast as its vapour pressure in the model allows at 425 to 450 °C in rev-vdW-DF2; 625 to 650 °C in r²SCAN+rVV10; 450 to 475 and 525 °C in optB88-vdW. That rate is an upper bound, and the pressure can be several powers of ten off, so any etching, onset or end of growth there is unsure. Near or below the simulated amounts of O*, DFT's layers rebuild the face or react, so their saturation is unsure, and a real face may go on reacting.", "rev-vdW-DF2": 0.0, "r²SCAN+rVV10": 0.0, "optB88-vdW": 0.0, "RPBE": 0.0}, {"member": "[RuCl2(CO)3]2", "note": "Any metal from the precursor by itself grows at this compound face's rates, though it would soon cover the face, so such growth may be false. The precursor's carbon has no sink in the model's main runs, so any that stays shuts the face, and limits the growth by assumption. A lack of deposition by the precursor alone, or a window's upper end, is therefore no sign that it's stable. In the other limit, if its carbon can also become graphite with no barrier, which may be too easy, the precursor alone first goes on depositing at 300 °C in rev-vdW-DF2. Only bare C atoms and chains become graphite, so any other fragments can jam the face, and delay that by over 100 K. AlCl3 or RuCl3 (which is assumed to be as volatile as RuI3) leaves as fast as its vapour pressure in the model allows at 425 to 525 °C in rev-vdW-DF2; 375 to 625 °C in r²SCAN+rVV10; 50 to 75 and 425 to 500 °C in optB88-vdW. That rate is an upper bound, and the pressure can be several powers of ten off, so any etching, onset or end of growth there is unsure. Growth counts as self-limited at 300 to 375 °C in rev-vdW-DF2, though it's unlimited at a lower temperature. Only thresholds tell the two apart, so it may still rise in step with the dose. At 125 to 200 and 325 °C in r²SCAN+rVV10; 125 °C in optB88-vdW the cycles don't settle, but swing, and their mean is given. Such swings need the model's uniform layer, and may not be real. In rev-vdW-DF2 at 125 to 400 °C a dose converts or removes nearly all of the main solid in the one layer within reach, so with a deeper reach it might go on.", "rev-vdW-DF2": 0.0, "r²SCAN+rVV10": 0.0, "optB88-vdW": 0.0, "RPBE": 0.0}]}]}